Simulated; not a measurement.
{"series": "Adsorption of the hydrides of group 15 on GaN(0001), with OH on three in four of the top Ga atoms and H₂O on the rest", "what_changes": "the element", "about": "These values are gathered from the members' own records, and the series may have further members that aren't given here. A pair of members is compared in the methods that have both. The methods disagree on it if two put it in opposite orders, each by more than any stated margin, and it's otherwise too close to tell if one is within that margin. Signs are counted likewise. A percentage is null where the mean size is within the margin. Agreement between methods doesn't show that they're right.", "quantities": [{"quantity": "adsorption energy, in eV", "methods_and_checks": ["Plane-wave PAW DFT, with one adsorbate in a periodic slab's cell. A learned potential proposed the poses, r²SCAN+rVV10 relaxed the best, and the other functionals took its lowest structure, which they relaxed again on metals and left as it was elsewhere, so another form may be lower in them. Each value is for the lowest structure found in which the adsorbate stays whole, counted from the clean slab and the free adsorbate, and is negative for binding. A member that reacted in every start, or in effect in its lowest structure, is missing. Reactions weren't searched for and no barrier was calculated, so a member with no remark on a lower product may be only metastable too. Members can also differ in their cell, as each one's coverage shows, and unlike surfaces in their slab's thickness and in how fully they're ended."], "members": [{"member": "NH3", "note": "1.0 per nm²; hydrogen-bonded; counted from a metastable form of the clean slab; the search also met a lower product of a reaction, at -0.98 eV in r²SCAN+rVV10; its class is unchecked against measurements", "r²SCAN+rVV10": -0.6, "rev-vdW-DF2": -0.6, "RPBE-D3": -0.56, "HSE06-D3": -0.59, "ωB97M-V": -0.49}, {"member": "PH3", "note": "1.0 per nm²; no bond to the surface; counted from a metastable form of the clean slab; its class is unchecked against measurements", "r²SCAN+rVV10": -0.29, "rev-vdW-DF2": -0.27, "RPBE-D3": -0.25, "HSE06-D3": -0.34, "ωB97M-V": -0.27}, {"member": "AsH3", "note": "1.0 per nm²; no bond to the surface; counted from a metastable form of the clean slab; its class is unchecked against measurements", "r²SCAN+rVV10": -0.22, "rev-vdW-DF2": -0.18, "RPBE-D3": -0.2, "HSE06-D3": -0.27, "ωB97M-V": -0.23}], "agreement": {"margin": 0.05, "all methods": {"on_each_member's_sign": {"agree": 3, "disagree": 0}, "on_each_pair's_order": {"agree": 2, "disagree": 0, "too_close_to_tell": 1}}, "rev-vdW-DF2 against r²SCAN+rVV10": {"on_each_member's_sign": {"agree": 3, "disagree": 0}, "on_each_pair's_order": {"agree": 3, "disagree": 0}, "mean_difference": 0.02, "mean_absolute_difference_as_percent_of_the_mean_size": 5.4, "mean_absolute_difference_in_changes_between_members_as_percent_of_their_mean_size": 10.5}, "RPBE-D3 against r²SCAN+rVV10": {"on_each_member's_sign": {"agree": 3, "disagree": 0}, "on_each_pair's_order": {"agree": 2, "disagree": 0, "too_close_to_tell": 1}, "mean_difference": 0.0333, "mean_absolute_difference_as_percent_of_the_mean_size": 9.0, "mean_absolute_difference_in_changes_between_members_as_percent_of_their_mean_size": 5.3}, "HSE06-D3 against r²SCAN+rVV10": {"on_each_member's_sign": {"agree": 3, "disagree": 0}, "on_each_pair's_order": {"agree": 3, "disagree": 0}, "mean_difference": -0.03, "mean_absolute_difference_as_percent_of_the_mean_size": 9.9, "mean_absolute_difference_in_changes_between_members_as_percent_of_their_mean_size": 15.8}, "ωB97M-V against r²SCAN+rVV10": {"on_each_member's_sign": {"agree": 3, "disagree": 0}, "on_each_pair's_order": {"agree": 2, "disagree": 0, "too_close_to_tell": 1}, "mean_difference": 0.04, "mean_absolute_difference_as_percent_of_the_mean_size": 12.6, "mean_absolute_difference_in_changes_between_members_as_percent_of_their_mean_size": 31.6}}}]}